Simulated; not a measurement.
{"series": "Competing phases: a (hkl) superlattice of perovskite SrTiO₃ and BaTiO₃, with 2 and 2 planes of cations in turn, stress-free", "what_changes": "the layers' plane", "about": "These values are gathered from the members' own records, and the series may have further members that aren't given here. A pair of members is compared in the methods that have both. The methods disagree on it if two put it in opposite orders, each by more than any stated margin, and it's otherwise too close to tell if one is within that margin. Signs are counted likewise. A percentage is null where the mean size is within the margin. Agreement between methods doesn't show that they're right.", "quantities": [{"quantity": "its energy over the compounds into which it could split, in meV per formula unit", "methods_and_checks": ["DFT in VASP at 0 K, in small ordered cells, from structures that the learned potential PET-MAD proposed. Each functional has its own relaxations, but for HSE06, which is on the r²SCAN+rVV10 structures. For such cells it has no check against measurements."], "members": [{"member": "(001)", "r²SCAN+rVV10": 16.6, "PBEsol": 13.8, "LDA": 16.0, "HSE06": 19.8}, {"member": "(110)", "r²SCAN+rVV10": 21.6, "PBEsol": 17.3, "LDA": 19.5, "HSE06": 21.6}, {"member": "(111)", "r²SCAN+rVV10": 27.6, "PBEsol": 22.1, "LDA": 24.3, "HSE06": 29.2}], "agreement": {"margin": 1.5, "all methods": {"on_each_member's_sign": {"agree": 3, "disagree": 0}, "on_each_pair's_order": {"agree": 3, "disagree": 0}}, "PBEsol against r²SCAN+rVV10": {"on_each_member's_sign": {"agree": 3, "disagree": 0}, "on_each_pair's_order": {"agree": 3, "disagree": 0}, "mean_difference": -4.2, "mean_absolute_difference_as_percent_of_the_mean_size": 19.1, "mean_absolute_difference_in_changes_between_members_as_percent_of_their_mean_size": 24.5}, "LDA against r²SCAN+rVV10": {"on_each_member's_sign": {"agree": 3, "disagree": 0}, "on_each_pair's_order": {"agree": 3, "disagree": 0}, "mean_difference": -2.0, "mean_absolute_difference_as_percent_of_the_mean_size": 9.1, "mean_absolute_difference_in_changes_between_members_as_percent_of_their_mean_size": 24.5}, "HSE06 against r²SCAN+rVV10": {"on_each_member's_sign": {"agree": 3, "disagree": 0}, "on_each_pair's_order": {"agree": 3, "disagree": 0}, "mean_difference": 1.6, "mean_absolute_difference_as_percent_of_the_mean_size": 7.3, "mean_absolute_difference_in_changes_between_members_as_percent_of_their_mean_size": 29.1}}}]}